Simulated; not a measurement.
{"material": "P6₃/mmc Ru(0001) on P6₃/m AcCl₃(11-20)", "family": "metals on semiconductors and insulators", "design": {"substrate": "AcCl3", "film": "Ru", "fit": 1}, "method": "One abrupt interface between two stoichiometric slabs in vacuum, at 0 K, with the film strained to the substrate. Indices are on the axes of each space group's standard setting. Each crystal was relaxed beforehand in r²SCAN+rVV10 in VASP. The learned potential PET-MAD ranked its faces and endings, and with D3 chose the arrangement, and but for magnetic metals and some other magnets set the film's thinning and inner displacements and each slab's far face, which DFT holds as they are. r²SCAN+rVV10 in our DFT code (PAW, 480 eV, dipole correction) relaxed up to 6 Å on each side of the interface, and the same atoms of each slab alone, for up to three pairs of endings. The values are those of the pair with the highest work of separation less the cost of its two cuts, which is the potential's less what the bare slabs gain in DFT. Band edges are those of the unstrained bulk crystals in HSE06, plus any spin–orbit shift from r²SCAN in VASP, lined up by the atoms' potentials in each slab's middle, and followed to the interface along any field there.", "check_against_measurements": {"summary": "The barriers were compared with published measurements on 249 pairs, whatever face was measured and with a pair's two barriers related by its measured gap, and were 0.45 eV off for electrons and 0.53 for holes (root mean square), with the largest misses on wide gaps. Their differences between two substrates under one metal beat predicting none, though for electrons only narrowly without the gaps of over 5 eV, but those between two metals on one substrate didn't: they were 0.44 eV off against 0.38, though 70% of those measured at 0.2 eV or more had the right sign. The works were compared with those of 62 pairs, mostly from liquid drops on ceramics or glass and then raised by 28% (the median by which the solid metals' calculated surface energies exceed their liquids' measured surface tensions), and were 0.76 J/m² too high on average, most of all on nitrides, SiC and diamond, and their differences were worse than predicting none (1.04 against 0.54 J/m²). The dipole is unchecked. Where two metals' barriers were calculated to differ by 0.65 eV or more, the measured difference was typically a third of that, so a ranking of metals is the calculation's, and may not hold in real contacts. The 25 electron barriers that were calculated at 0.6 eV or less, with 1.5 eV or more for holes, were 0.5 eV too low on average. About a fifth of the library was added after this comparison: most of its magnets, ordered alloys and semimetals, every crystal of over 24 atoms, and those with Pr, Nd or a noble gas. Eleven electron barriers with those metals, seven of them Cr's, were then 0.77 eV off, or 0.43 without Cr on BN, which was 2.2 eV too low. Three more were stopped unfinished.", "properties": {"electron barrier": {"bar": "missed, with an error in a change of substrate of 0.63 eV, against a bar of 0.40 and 1.31 for predicting no change", "least_change_taken_as_resolved": "0.65 eV"}, "hole barrier": {"bar": "missed, with an error in a change of substrate of 0.80 eV, against a bar of 0.40 and 1.71 for predicting no change", "least_change_taken_as_resolved": "0.8 eV"}}, "failed": {"a barrier's change between two metals on one substrate": "an error of 0.44 eV, against a bar of 0.40 and 0.38 for predicting no change", "work of separation": "an error in a change of 1.04 J/m², against a bar of 0.45 and 0.54 for predicting no change"}}, "known_limit": "Against measurements of liquid metals on crystals with a gap, this method's works of separation did worse than predicting no change. They are those of ideal, clean faces, and can be many times the measured ones, above all on diamond, SiC and nitrides.", "warnings": ["Nothing tests how far the two crystals would react in time, or whether this interface could be grown. Other faces, endings or oxygen contents can give very different values."], "caution": "Some of these results are doubtful; see the notes after them.", "substrate": {"formula": "AcCl3", "space_group": "P6_3/m", "lattice_lengths_A": [7.61, 7.61, 4.552], "face": "(11-20)", "cells_in_the_ending": 1, "outer_planes_before_relaxing": "Cl, Cl at 0.8 Å, Cl at 1.2 Å, Ac₂ at 2.0 Å (the cut goes through a plane of Cl₂, and leaves it partly filled, with Cl)", "on_the_relaxed_bare_face": "each element's outermost atom lies at a depth of 0.0 Å for Cl and 1.9 Å for Ac", "hse06_gap_eV": 6.28, "r2scan_rvv10_gap_without_spin_orbit_coupling_eV": 5.55, "spin_orbit_coupling_included": true, "bare_ionisation_energy_eV": 8.65, "bare_electron_affinity_eV": 2.38}, "film": {"formula": "Ru", "space_group": "P6_3/mmc", "lattice_lengths_A": [2.699, 2.699, 4.267], "face": "(0001)", "cells_in_the_ending": 1, "outer_planes_before_relaxing": "Ru, Ru at 2.1 Å", "note": "The lattice lengths are the unstrained crystal's, and the bare levels the strained film's.", "bare_work_function_eV": 5.23}, "fit": "10 cells of Ru(0001) on 1 of AcCl₃(11-20), with [1-100] along [0001], in 60.0 Å² and 100 atoms; the film is strained by −2.3% and −2.6% in the plane and +1.3% along its normal", "values": {"electron_barrier_eV": 2.1, "hole_barrier_eV": 4.18, "work_of_separation_J_per_m2": 0.47, "shortest_distance_across_A": 2.45, "interface_dipole_eV": 0.76}, "standard_errors": {}, "definitions": {"electron_barrier_eV": "The substrate's conduction edge less the Fermi level.", "hole_barrier_eV": "The Fermi level less the substrate's valence edge.", "work_of_separation_J_per_m2": "The energy to part the interface into two relaxed slabs, with the film still strained.", "shortest_distance_across_A": "The shortest distance between an atom of the substrate and one of the film.", "interface_dipole_eV": "How far joining raises the film's levels against the substrate's, from where a common vacuum level puts them."}, "search": ["the learned potential PET-MAD, with D3's dispersion, relaxed 32 placings, and has a work of separation of 0.69 J/m² for this one", "AcCl₃ ends, before relaxing and in one cell of its face, in Cl, Cl at 0.8 Å, Cl at 1.2 Å, Ac₂ at 2.0 Å (the cut goes through a plane of Cl₂, and leaves it partly filled, with Cl)", "Ru ends, before relaxing and in one cell of its face, in Ru, Ru at 2.1 Å"], "other_endings": [], "bonding": "shortest distance across 2.45 Å (Ru–Cl, the film's atom first); contacts within 1.17 times their covalent radii and 0.7 Å of both atoms' shortest: Ru–Cl 6.7 per nm² at 2.45–2.60 Å, Ru–Ac 1.7 per nm² at 3.39 Å", "structure": {"cell_A": [[4.552, 0.0, 0.0], [0.0, 13.18, 0.0], [0.0, 0.0, 44.8]], "symbols": "Cl Cl Cl Ac Ac Cl Cl Cl Cl Cl Cl Ac Ac Cl Cl Cl Cl Cl Cl Ac Ac Cl Cl Cl Cl Cl Cl Ac Ac Cl Cl Cl Cl Cl Cl Ac Ac Cl Cl Cl Ru Ru Ru Ru Ru Ru Ru Ru Ru Ru Ru Ru Ru Ru Ru Ru Ru Ru Ru Ru Ru Ru Ru Ru Ru Ru Ru Ru Ru Ru Ru Ru Ru Ru Ru Ru Ru Ru Ru Ru Ru Ru Ru Ru Ru Ru Ru Ru Ru Ru Ru Ru Ru Ru Ru Ru Ru Ru Ru Ru", "substrate_atoms": 40, "positions_from_the_learned_potential_A": [[3.41, 11.06, 6.87], [1.14, 0.57, 7.54], [1.13, 3.83, 7.84], [3.41, 2.17, 8.85], [1.13, 11.06, 8.8], [3.42, 9.1, 9.5], [3.42, 12.6, 10.08], [3.42, 4.65, 10.49], [1.14, 1.87, 10.82], [1.14, 7.18, 11.26], [1.14, 10.66, 11.76], [3.41, 8.79, 12.47], [1.14, 4.39, 12.47], [3.41, 2.54, 13.28], [3.41, 6.02, 13.67], [3.41, 11.21, 14.27], [1.14, 8.56, 14.48], [1.14, 0.57, 15.08], [1.14, 4.05, 15.47], [3.41, 2.2, 16.27], [1.14, 10.98, 16.27], [3.41, 9.13, 17.08], [3.41, 12.61, 17.47], [3.41, 4.62, 18.07], [1.14, 1.97, 18.28], [1.14, 7.16, 18.88], [1.14, 10.64, 19.27], [3.41, 8.79, 20.08], [1.14, 4.39, 20.08], [3.42, 2.52, 20.7], [3.42, 5.95, 21.29], [3.43, 11.06, 21.93], [1.15, 8.39, 22.06], [1.14, 0.54, 22.33], [1.13, 4.12, 23.14], [3.4, 2.17, 23.6], [1.16, 10.7, 24.05], [3.44, 8.88, 24.71], [3.43, 12.48, 24.76], [1.12, 1.51, 25.29], [1.98, 6.78, 37.93], [1.22, 8.1, 35.85], [1.98, 6.78, 33.68], [1.22, 8.11, 31.53], [1.97, 6.78, 29.38], [1.21, 8.07, 27.28], [1.98, 9.42, 37.93], [1.22, 10.74, 35.85], [1.98, 9.42, 33.68], [1.21, 10.74, 31.53], [1.98, 9.42, 29.36], [1.22, 10.72, 27.28], [4.25, 8.1, 37.93], [3.5, 9.42, 35.85], [4.25, 8.1, 33.68], [3.49, 9.42, 31.53], [4.25, 8.11, 29.35], [3.49, 9.38, 27.21], [1.98, 12.06, 37.93], [1.22, 0.19, 35.85], [1.98, 12.06, 33.68], [1.22, 0.19, 31.54], [1.98, 12.04, 29.36], [1.21, 0.19, 27.33], [4.25, 10.74, 37.93], [3.5, 12.06, 35.85], [4.25, 10.74, 33.68], [3.5, 12.05, 31.54], [4.24, 10.73, 29.32], [3.48, 12.06, 27.23], [1.98, 1.51, 37.93], [1.22, 2.83, 35.85], [1.98, 1.51, 33.68], [1.22, 2.83, 31.54], [1.97, 1.52, 29.39], [1.22, 2.87, 27.27], [4.25, 0.19, 37.93], [3.5, 1.51, 35.85], [4.25, 0.19, 33.68], [3.5, 1.51, 31.54], [4.25, 0.17, 29.38], [3.48, 1.54, 27.36], [1.98, 4.15, 37.93], [1.22, 5.47, 35.85], [1.98, 4.15, 33.68], [1.22, 5.47, 31.54], [1.98, 4.16, 29.37], [1.22, 5.47, 27.28], [4.25, 2.83, 37.93], [3.5, 4.15, 35.85], [4.25, 2.83, 33.68], [3.5, 4.15, 31.54], [4.26, 2.84, 29.38], [3.49, 4.16, 27.26], [4.25, 5.47, 37.93], [3.5, 6.78, 35.85], [4.25, 5.47, 33.68], [3.5, 6.79, 31.53], [4.25, 5.47, 29.38], [3.49, 6.75, 27.29]], "relaxed_positions_A": [[3.41, 11.06, 6.87], [1.14, 0.57, 7.54], [1.13, 3.83, 7.84], [3.41, 2.17, 8.85], [1.13, 11.06, 8.8], [3.42, 9.1, 9.5], [3.42, 12.6, 10.08], [3.42, 4.65, 10.49], [1.14, 1.87, 10.82], [1.14, 7.18, 11.26], [1.14, 10.66, 11.76], [3.41, 8.79, 12.47], [1.14, 4.39, 12.47], [3.41, 2.54, 13.28], [3.41, 6.02, 13.67], [3.41, 11.21, 14.27], [1.14, 8.56, 14.48], [1.14, 0.57, 15.08], [1.14, 4.05, 15.47], [3.41, 2.2, 16.27], [1.14, 10.98, 16.27], [3.41, 9.13, 17.08], [3.41, 12.61, 17.47], [3.41, 4.62, 18.07], [1.14, 1.97, 18.28], [1.14, 7.16, 18.88], [1.14, 10.64, 19.27], [3.41, 8.79, 20.08], [1.14, 4.39, 20.08], [3.4, 2.5, 20.74], [3.41, 5.96, 21.28], [3.4, 11.01, 21.99], [1.14, 8.42, 22.08], [1.11, 0.38, 22.45], [1.1, 3.99, 23.08], [3.35, 2.04, 23.61], [1.13, 10.69, 24.06], [3.42, 8.91, 24.81], [3.4, 12.46, 24.89], [1.06, 1.58, 25.38], [2.01, 6.79, 38.13], [1.25, 8.11, 36.04], [2.01, 6.79, 33.87], [1.25, 8.12, 31.68], [2.01, 6.79, 29.54], [1.24, 8.09, 27.46], [2.01, 9.43, 38.13], [1.25, 10.75, 36.04], [2.01, 9.43, 33.87], [1.25, 10.74, 31.69], [2.0, 9.43, 29.53], [1.24, 10.73, 27.45], [4.28, 8.11, 38.13], [3.52, 9.43, 36.04], [4.28, 8.11, 33.87], [3.53, 9.43, 31.67], [4.28, 8.11, 29.51], [3.52, 9.41, 27.36], [2.01, 12.07, 38.13], [1.25, 0.2, 36.04], [2.01, 12.06, 33.87], [1.25, 0.2, 31.7], [2.0, 12.05, 29.53], [1.25, 0.19, 27.5], [4.28, 10.75, 38.13], [3.52, 12.07, 36.04], [4.28, 10.75, 33.87], [3.53, 12.06, 31.68], [4.28, 10.74, 29.5], [3.51, 12.06, 27.41], [2.01, 1.52, 38.13], [1.25, 2.84, 36.04], [2.01, 1.52, 33.87], [1.26, 2.84, 31.69], [2.01, 1.52, 29.55], [1.26, 2.87, 27.45], [4.28, 0.2, 38.13], [3.52, 1.52, 36.04], [4.28, 0.2, 33.87], [3.53, 1.52, 31.7], [4.28, 0.19, 29.56], [3.51, 1.56, 27.52], [2.01, 4.16, 38.13], [1.25, 5.48, 36.04], [2.01, 4.16, 33.87], [1.25, 5.48, 31.69], [2.01, 4.17, 29.54], [1.25, 5.48, 27.44], [4.28, 2.84, 38.13], [3.52, 4.16, 36.04], [4.28, 2.84, 33.87], [3.53, 4.16, 31.69], [4.28, 2.85, 29.56], [3.52, 4.17, 27.44], [4.28, 5.48, 38.13], [3.52, 6.79, 36.04], [4.28, 5.47, 33.87], [3.53, 6.8, 31.68], [4.28, 5.48, 29.53], [3.53, 6.76, 27.45]], "largest_force_eV_per_A": 0.048}, "notes_on_the_results": {"warnings": ["AcCl₃'s bare levels, and so the dipole, are those of its partly filled plane, and may be far from a real surface's. So may the line-up, where the crystals hardly bond."]}, "run_times": ["structure search with the learned potential PET-MAD and D3 (100 atoms): 123 s on 16 vCPUs (Intel Xeon).", "r²SCAN+rVV10 potentials and edges of a bulk crystal in our DFT code (8 atoms): 9 s on 16 vCPUs (Intel Xeon).", "HSE06 band edges of a bulk crystal in our DFT code (8 atoms): 82 s on 16 vCPUs (AMD EPYC).", "r²SCAN+rVV10 relaxation of a slab in our DFT code, 2 runs (40 to 100 atoms): 187 to 2,860 s each on 16 vCPUs (Intel Xeon).", "r²SCAN+rVV10 single point of a slab in our DFT code (100 atoms): 712 s on 60 vCPUs (Intel Xeon).", "r²SCAN+rVV10 single point of a slab in our DFT code (40 atoms): 245 s on 16 vCPUs (Intel Xeon).", "r²SCAN+rVV10 relaxation of a slab in our DFT code (60 atoms): 147 s on 16 vCPUs (Intel Xeon).", "r²SCAN+rVV10 single point of a slab in our DFT code (60 atoms): 175 s on 16 vCPUs (Intel Xeon)."]}